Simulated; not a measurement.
{"capacitor": "A film of wurtzite Al₀.₆₇Sc₀.₃₃N (0001), 8 cation planes thick, at the polar bulk's lattice, between Si-ended NiSi₂(111) electrodes, polarised upwards, with one N vacancy in the outermost layer at the bottom face", "model": "It's a periodic stack at 0 K, which starts as one domain with abrupt, coherent interfaces, though the search may move their outermost anions. One slab of the electrode joins the film's top to the next image's bottom, which shorts the capacitor. The cell's area is 82.9 Å², each plane has 9 of the film's cations, and the electrodes are strained onto it. The alloy is one ordered arrangement, with the same composition in every layer, and its rarer cations in zigzag chains of neighbours across the film, so its gap can differ from a random alloy's. Unless a change is named, the film starts stoichiometric, in whole bilayers. Polarisation is counted from the flat, layered form's, so it points to the metal-polar face.", "method": "Plane-wave PAW DFT in VASP 6.6.1 at 520 eV, with 2 irreducible k-points, Gaussian smearing of 0.15 eV and no spin. For each face the learned potential PET-MAD proposed structures, from a basin-hopping search of the registry and the outermost atoms' places, at one orientation of the electrode. Where it found several low ones, they were ranked by three DFT steps each, in a film of 6 cation planes whose middle was held as in the bulk. The whole stack's atoms and its third cell vector were then relaxed in r²SCAN+rVV10, with PET-MAD proposing the steps. Every other method is a single point on that structure. In that relaxed stack PET-MAD tried 9 anions to take. After three DFT steps its best starts had 0.00 eV, 0.50 eV and 0.00 eV (from the unrelaxed site) over the one that was relaxed in r²SCAN+rVV10, as a neutral cell. The defect repeats every 83 Å² (1.2×10¹⁴ cm⁻²), with its nearest image 9.8 Å away. A defect can trade electrons with the electrodes, and a charged one is then a sheet of charge, which can cost more than a dilute one would. The N goes to N₂ at 0 K, with no zero-point energy or correction of the molecule's binding. Where atoms took each other's sites, the defect is given where it ended. The emptied site is carried with the cation planes beside it. The bands' shifts are those of the electrostatic potential at the cations. A barrier is the distance from the Fermi level to the film's band edge, extrapolated to its outermost cations along the straight line of the electrostatic potential at its middle's atoms, whose slope is the field. In a polar (001) fluorite that line is fitted with a tail from each face, which falls to 31% a plane, so its field is the one that the middle would have without the faces' distortions. r²SCAN+rVV10's edges are those of a crystal that repeats the film's middle, on a Γ-centred mesh and without spin–orbit coupling. A layer's offset is null where it lacks a fifth or more of the bulk's anions.", "known_errors": "These energies have no measured values to be checked against. Faces of nearly the same energy can have very different barriers, and the search can miss a lower one. Between HfO₂, Hf₀.₅Zr₀.₅O₂ and ZrO₂ on one electrode, beyond the usual shift between those films, 30% of the barriers differed by over 0.25 eV (14% of their mean), and the worst by 2.5 eV, which can reverse the change on switching. So such a difference may come from the face that was found, and not from the film or electrode.", "numerical_checks": "The relaxation took 5 DFT points, and left a largest force of 0.019 eV/Å. A single point with spin ended with no moment over 0.05 µB.", "the_film's_bulk": {"lattice": "stress-free", "atoms_in_its_cell": 12, "that_cell's_r²SCAN+rVV10_edges_A": [5.636, 5.657, 4.96], "angles_deg": [90.0, 90.0, 119.9], "gaps_eV": {"r²SCAN+rVV10": 3.28, "PBEsol": 2.8, "LDA": 2.75, "RPBE": 2.94, "TASK": 3.93, "HSE06": 4.2}, "the_polar_phase's_r²SCAN+rVV10_polarisation_across_the_film_uC_per_cm2": 106.3, "its_PBEsol_optical_permittivity": 5.7}, "the_electrodes": {"crystal": "fluorite-type NiSi₂", "face": "Si-ended NiSi₂(111)", "r²SCAN+rVV10_bulk_a_b_c_A": [5.373, 5.373, 5.373], "principal_strains_to_fit_the_film_percent": [-2.4, -2.9], "atomic_planes": 9, "atoms_in_its_first_plane": {"Si": 7}}, "energy_to_make_it_eV": {"r²SCAN+rVV10": 2.78, "PBEsol": 2.45, "LDA": 2.86, "RPBE": 1.99, "the_methods_agree_in_sign": "yes", "PBEsol_on_a_finer_k-mesh": 2.43}, "without_the_defect": {"outcome": "It stays polar, with 100% of the bulk's polarisation across its middle.", "r²SCAN+rVV10_barriers_at_the_bottom_and_top_eV": {"for_electrons": [1.22, 1.35], "for_holes": [2.08, 1.95]}, "r²SCAN+rVV10_upward_field_MV_per_cm": 0.7}, "r²SCAN+rVV10_surroundings": {"the_emptied_site": {"height_above_the_bottom_cation_plane_A": -0.65, "its_nearest_atoms_before_A": "Si 1.84; Al 1.85; Al 1.96; Sc 2.12; N 2.94", "and_after_A": "Al 1.67; Sc 1.95; Al 2.03; Si 2.34; N 2.84; N 2.86; Ni 2.93; Si 2.97"}, "electrons_that_the_electrode's_own_atoms_gain_at_the_bottom_and_top_by_Bader": [0.83, 0.01], "cation_planes_from_the_bottom": {"height_A": [0.0, 2.47, 4.97, 7.46, 9.94, 12.42, 14.89, 17.4], "cations'_offset_above_their_layer's_anions_A": [0.45, 0.51, 0.51, 0.51, 0.51, 0.5, 0.5, 0.54], "that_offset_in_the_bulk_A": [0.5, 0.5, 0.5, 0.5, 0.5, 0.5, 0.5, 0.5], "states_at_the_Fermi_level_per_eV_and_cation": [0.017, 0.0016, 0.00018, 3.5e-05, 8.2e-05, 0.00036, 0.0036, 0.023], "cations'_mean_Bader_charge_e": [2.06, 2.23, 2.23, 2.23, 2.23, 2.23, 2.23, 2.16], "that_offset_without_the_defect_A": [0.48, 0.52, 0.51, 0.51, 0.51, 0.5, 0.5, 0.55], "the_defect's_shift_of_the_bands_against_the_Fermi_level_eV": [-0.05, 0.07, 0.06, 0.04, 0.03, 0.03, 0.01, 0.01]}}, "r²SCAN+rVV10_structure": {"formula": "Al48N71Sc24Si42Ni21", "cell_A": [[0.0, 9.81, 0.0], [-8.455, 4.905, 0.0], [-2.891, 2.921, 30.157]], "only_these_atoms_are_printed": "those within 4.5 Å of the defect", "the_emptied_site_x_y_z_A": [-6.81, 11.53, -0.65], "atoms_x_y_z_A": "Si -6.03 9.06 -4.16; Si -7.20 12.53 -3.92; Ni -8.05 8.37 -3.47; Ni -0.85 6.86 -3.36; Ni -5.54 11.08 -3.24; Ni -6.79 4.79 -3.06; Si -7.64 10.44 -2.55; Si -3.84 9.71 -2.37; Si -0.51 8.82 -2.33; Si -4.89 3.28 -2.29; N -6.58 7.83 -0.67; N -4.24 2.97 -0.64; N -0.83 8.38 -0.59; N -3.65 9.76 -0.54; Sc -5.79 9.92 -0.26; Al -2.96 11.50 -0.05; Al -8.37 8.29 -0.01; N -0.65 5.08 0.00; Sc -8.34 5.30 0.02; Al -8.32 11.69 0.06; N -6.38 4.99 0.18; Al -5.83 13.06 0.27; N -5.80 9.89 1.92; N -8.29 11.78 1.96; N -5.49 12.97 2.09; Sc -0.75 5.01 2.28; Al -0.87 8.28 2.54; Al -6.54 11.54 2.56"}, "run_times": ["r²SCAN+rVV10 relaxation of the film's bulk crystal in VASP (12 atoms): 1,844 s on 32 vCPUs (AMD EPYC).", "r²SCAN+rVV10, PBEsol, LDA, RPBE, TASK band edges of the film's bulk crystal in VASP (12 atoms): 82 s on 32 vCPUs (Intel Xeon).", "HSE06 band edges of the film's bulk crystal in VASP (12 atoms): 927 s on 32 vCPUs (AMD EPYC).", "r²SCAN+rVV10 Berry phases and PBEsol optical permittivity of the film's bulk crystal in VASP (12 atoms): 672 s on 32 vCPUs (AMD EPYC).", "r²SCAN+rVV10 relaxation of an electrode's bulk crystal in VASP (12 atoms): 1,356 s on 16 vCPUs (AMD EPYC).", "r²SCAN+rVV10 relaxation and single points of a molecule in VASP (2 atoms): 178 s on 16 vCPUs (AMD EPYC).", "search for an interface's structure with the learned potential PET-MAD, 2 runs (135 atoms): 591 to 924 s each on 32 vCPUs (AMD EPYC, Intel Xeon).", "first relaxation of a capacitor with the learned potential PET-MAD, 8 runs (171 to 207 atoms): 16 to 23 s each on 8 vCPUs (AMD EPYC).", "r²SCAN+rVV10 relaxation of a capacitor in VASP, with steps from PET-MAD, 12 runs (171 to 207 atoms): 1,699 to 4,389 s each on 32 vCPUs (AMD EPYC, Intel Xeon).", "search for a defect's site with the learned potential PET-MAD, 2 runs (207 atoms): 77 to 83 s each on 32 vCPUs (AMD EPYC, Intel Xeon).", "r²SCAN+rVV10 single point of a capacitor in VASP, with Bader charges by critic2, 2 runs (206 to 207 atoms): 1,429 to 1,533 s each on 32 vCPUs (AMD EPYC).", "PBEsol, LDA, RPBE single points of a capacitor in VASP, 2 runs (206 to 207 atoms): 1,051 to 1,653 s each on 32 vCPUs (AMD EPYC, Intel Xeon).", "PBEsol single point of a capacitor in VASP, 2 runs (206 to 207 atoms): 1,667 to 1,832 s each on 32 vCPUs (AMD EPYC).", "r²SCAN+rVV10 single point of a capacitor with spin in VASP, 2 runs (206 to 207 atoms): 2,287 to 2,634 s each on 32 vCPUs (AMD EPYC).", "single points of a capacitor in VASP, with no result: 1,649 s on 32 vCPUs (Intel Xeon).", "r²SCAN+rVV10 band edges and Berry phase of a crystal that repeats the film's middle in VASP (12 atoms): 92 s on 32 vCPUs (AMD EPYC)."]}